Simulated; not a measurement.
{"film": "amorphous In–Ga–Zn oxide (In:Ga:Zn = 2:3:1)", "defect": "one Cl in place of an O", "method": "Plane-wave PAW DFT in our DFT code, at the one k-point (¼, ¼, ¼) and at the film's own fixed lattice. r²SCAN found the structures, with the middle of a smooth cutoff at 330 eV in the searches and then at 540 eV. HSE06, DD-PBE0 and HISS are single points at those structures, at 510 eV. DD-PBE0 has 1/ε∞ = 0.282 of exact exchange, by the film's calculated ε∞, and HISS is a double range-separated hybrid. An even number of electrons was relaxed without spin, and then tested for a lower magnetic state in r²SCAN, but not in the hybrids. \"HSE06, relaxed\" is no single point, but has each structure converged again in HSE06. At each charge DFT relaxed starting structures about the site. Where a first round of those gave a form of the wanted sort, with an even number of electrons, a learned potential proposed more. The lowest form of that sort was taken, which needn't be the lowest in the cell. Where hops were searched, it then settled, step by step, into any lower minimum that it reaches with its charge kept, either over less than 0.2 eV or, if that minimum is no hop away, by a way no higher than its lowest hop. The film wasn't annealed about it. At +1 it's the ion Cl⁻ at the chosen O's site, or within 2.5 Å of it. At −1, r²SCAN searched for a form that traps two further electrons on metals, of which one lies within 4.2 Å of that site or of the ion. Where there is none, or the level (+1/−1) lies over the conduction edge, it's a shallow donor as far as this search shows, and any such trap is at most metastable. Its starts had the ion at or beside its site, so that form and level are for an ion that has had no time to diffuse away. Parting into a neutral vacancy and a distant ion is often lower, and is estimated apart, where both were calculated. That adds the vacancy's formation energy to that of the added ion that is its cell's lowest in r²SCAN, with no interaction or barrier. Charge 0 wasn't searched, since all three traps of one electron that we tested gave it to the band in a larger cell. A hop moves the defect by over 1.5 Å, or changes which anions are bonded to each other. It keeps its charge all the way, and in r²SCAN has a barrier back of at least 0.15 eV. Ways on which the charge leaves for a band weren't aimed at, and don't count. A move of under 2.5 Å counts only if the ion both loses a metal and gains one. Changing places with an O was hardly searched. A hop may only cross the void that it's in, and leaving that can take several times as much, so the lowest doesn't show how mobile it is. Its hops were aimed at places between the film's atoms. Most leave its own site vacant, though an O may move in. Those by way of a second vacancy, which may be far lower, weren't searched. A hop's barrier is r²SCAN's highest saddle over the start, with no zero-point energy or correction for images. Where it has several, those within 0.1 eV of that one were tested too, and some lower ones, as where its prefactor is large. Its rate adds the waiting time over any of them that lengthens the wait by a quarter or more in some method. An untested one may still be the slowest. A rate is along that one way, and counts no time in any minimum but the start. A hop's end may fall further. A single hop may be undone, so these aren't the activation energies of diffusion. Rates are from harmonic transition-state theory with quantum modes and no thermal expansion, times Skodje and Truhlar's tunnelling factor for a parabolic barrier. A prefactor is one saddle's rate divided by exp(−barrier/kT), so it includes the zero-point energy, which the barrier leaves out. Every method's rate has r²SCAN's prefactor, in which any other mode within 15 cm⁻¹ of zero counts as 15. A hop is a site's lowest of its sort in r²SCAN, even where the defect would sooner ionise. A site has no value where none of that sort was converged, and may have none where its search suggests a lower one, so those that have one needn't be typical. Nor has it one in a method in which the hop is shallow, with a filled level at its start or a counted saddle over the conduction edge or within 0.3 eV of it. Of a site's hops that end with the same sort of bonds among anions, only the lowest counts, and none does where a lower way was left unjoined. Two sites that lead to one form and hop count once. Each quantity is over the sites that have it in all the methods shown, if there are at least four, and a method that lacks over a fifth of its sites isn't shown. Any groups are by the metals about the defect's anion at the start.", "film's_making": "The film is modelled by 8 cubic, periodic and stoichiometric cells of 174 atoms, with no surface and no hydrogen of their own. A learned potential cooled each from a melt, at 10 K/ps from 1,900 to 700 K, at no pressure. r²SCAN relaxed the cells to zero pressure, though a cube keeps a shear stress of about 1 GPa, and aged them: it put a vacancy (neutral, and +2) or a proton at each O, or a hydride beside each metal atom, relaxed, undid that and relaxed again, and kept any form that was over 0.04 eV lower with no O–O or metal–metal bond. A wider search can still find lower ones. A sputtered or ALD film isn't made so, and its structure may differ.", "known_errors": {"hops": "At 14 sites of seven such defects in two compositions, r²SCAN's search was repeated with about twice the starts and paths. Two, of F and Cl in an O's place, found lower starts and hadn't ended. Of the others' 14 lowest barriers, eight stayed within 0.05 eV, and six fell, by 3 to 23%, so a lower hop is often missed. Converged again in cells four times as large, in r²SCAN at the lower cutoff, 13 barriers moved by 0.06 eV (root mean square; 4% of their mean), and one of them by about 20%. Another, which moves 26 atoms, didn't converge there. At the same structures, 94 r²SCAN barriers, none of them O₂'s, differed in VASP by 0.05 eV (root mean square; 4% of their mean), and the oxide ion's by 9%. Against the RPA at the same structures, 131 barriers of F, Cl, N₂ and the oxide ion differed by 8% in r²SCAN, 4% in HSE06, 5% in DD-PBE0 and 14% in HISS (root mean squares, over their mean of 1.3 eV). These defects' prefactors weren't tested, and nor was the harmonic approximation."}, "lab_check": {"hops": "We know of no measured barrier or rate that is surely this defect's, so these values are unchecked."}, "density_g/cm³": 5.81, "sites": "8 in 8 cells, each an O that was chosen at random, apart from its cell's others", "sites_at_which_a_hop_was_found,_by_charge": {"+1": 8}, "the barrier of the lowest hop found at charge +1 (Cl moves to another place), in eV": {"sites": 5, "mean": {"r²SCAN": 1.21, "HSE06": 1.26, "DD-PBE0": 1.29, "HISS": 1.39, "HSE06, relaxed": 1.26}, "standard_deviation": {"r²SCAN": 0.33, "HSE06": 0.37, "DD-PBE0": 0.39, "HISS": 0.49, "HSE06, relaxed": 0.37}, "least": {"r²SCAN": 0.71, "HSE06": 0.76, "DD-PBE0": 0.78, "HISS": 0.84, "HSE06, relaxed": 0.76}, "most": {"r²SCAN": 1.59, "HSE06": 1.65, "DD-PBE0": 1.74, "HISS": 2.08, "HSE06, relaxed": 1.63}, "note": "Those that have it needn't be typical."}, "log10 of the rate per second of the lowest hop found at charge +1 (Cl moves to another place), at 100 °C": {"sites": 5, "mean": {"r²SCAN": -3.0, "HSE06": -3.7, "DD-PBE0": -4.1, "HISS": -5.5, "HSE06, relaxed": -3.7}, "standard_deviation": {"r²SCAN": 4.9, "HSE06": 5.3, "DD-PBE0": 5.4, "HISS": 6.6, "HSE06, relaxed": 5.3}}, "log10 of the rate per second of the lowest hop found at charge +1 (Cl moves to another place), at 250 °C": {"sites": 5, "mean": {"r²SCAN": 1.7, "HSE06": 1.2, "DD-PBE0": 0.9, "HISS": -0.1, "HSE06, relaxed": 1.2}, "standard_deviation": {"r²SCAN": 3.6, "HSE06": 3.9, "DD-PBE0": 4.0, "HISS": 4.8, "HSE06, relaxed": 3.9}}, "log10 of the rate per second of the lowest hop found at charge +1 (Cl moves to another place), at 400 °C": {"sites": 5, "mean": {"r²SCAN": 4.3, "HSE06": 3.9, "DD-PBE0": 3.7, "HISS": 2.9, "HSE06, relaxed": 3.9}, "standard_deviation": {"r²SCAN": 2.9, "HSE06": 3.1, "DD-PBE0": 3.2, "HISS": 3.8, "HSE06, relaxed": 3.1}}}